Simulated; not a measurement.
{"solid": "WC", "about": "A crystal that was tested as a rival to conductors in their atomic layer deposition. It may be unstable, or no solid at these temperatures. It was relaxed from a database's structure, with no shaking. No other forms were searched, so this needn't be the lowest or the usual one.", "method": "Plane-wave PAW DFT, with no Hubbard U or spin–orbit coupling. rev-vdW-DF2 made the structures, and the other functionals are single points on those. Each energy had a search for lower electronic states, and is extrapolated to no smearing. optB88-vdW is close kin to rev-vdW-DF2, so their agreement shows little, and RPBE has no dispersion, which leaves layered and molecular crystals strained or unbound. Every functional's thermal terms come from rev-vdW-DF2's harmonic phonons (by phonopy), at a fixed volume, with no electronic, magnetic or configurational entropy. Melting, sublimation and other changes of phase are ignored.", "lab_check": "This sort of solid hasn't been checked against measurements here.", "formation_in_eV_an_atom": {"from": "solid W and graphite", "static_energy": {"rev-vdW-DF2": -0.216, "r²SCAN+rVV10": -0.204, "optB88-vdW": -0.188, "RPBE": -0.121}, "agreement_on_that": "The methods agree on the sign, and range over 0.10 eV an atom, or 52% of their mean.", "enthalpy_at_298_K": {"rev-vdW-DF2": -0.241, "r²SCAN+rVV10": -0.228, "optB88-vdW": -0.212, "RPBE": -0.145}, "free_energy_at_200_°C": {"rev-vdW-DF2": -0.225, "r²SCAN+rVV10": -0.212, "optB88-vdW": -0.196, "RPBE": -0.129}, "free_energy_at_300_°C": {"rev-vdW-DF2": -0.223, "r²SCAN+rVV10": -0.21, "optB88-vdW": -0.194, "RPBE": -0.127}, "free_energy_at_400_°C": {"rev-vdW-DF2": -0.22, "r²SCAN+rVV10": -0.208, "optB88-vdW": -0.192, "RPBE": -0.125}}, "in_rev-vdW-DF2": {"space_group": "P-6m2 (187)", "volume_in_Å³_an_atom": 10.46, "shortest_distances_in_Å": {"C–C": 2.843, "C–W": 2.203, "W–W": 2.843}, "structure": {"cell": {"a_Å": 2.915, "b_Å": 2.915, "c_Å": 2.843, "alpha": 90.0, "beta": 90.0, "gamma": 120.0}, "fractional_positions": "W 0.0000 0.0000 0.0000; C 0.6667 0.3333 0.5000"}, "phonons": {"atoms_in_the_supercell": 40, "highest_in_cm⁻¹_with_no_LO–TO_splitting": 742, "zero_point_energy_in_eV_an_atom": 0.078, "entropy_at_298_K_in_J/K_a_mole_of_formula_units": 32.2}}, "run_times": ["rev-vdW-DF2 relaxation of a crystal (2 atoms): 4 s on 16 vCPUs (AMD EPYC).", "rev-vdW-DF2 single point, with a search for lower electronic states (2 atoms): 6 s on 16 vCPUs (AMD EPYC).", "r²SCAN+rVV10 single point, with a search for lower electronic states (2 atoms): 8 s on 16 vCPUs (AMD EPYC).", "optB88-vdW single point, with a search for lower electronic states (2 atoms): 7 s on 16 vCPUs (AMD EPYC).", "RPBE single point, with a search for lower electronic states (2 atoms): 7 s on 16 vCPUs (AMD EPYC).", "rev-vdW-DF2 forces for phonopy's finite displacements, in the DFT code (40 atoms): 59 s on 16 vCPUs (AMD EPYC)."]}